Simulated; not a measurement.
{"series": "Pairs of Li on a site of Ga with a defect on a site of Ga in β-Ga2O3, at the charge -1", "what_changes": "the partner", "about": "These values are gathered from the members' own records, and the series may have further members that aren't given here. A pair of members is compared in the methods that have both. The methods disagree on it if two put it in opposite orders, each by more than any stated margin, and it's otherwise too close to tell if one is within that margin. Signs are counted likewise. A percentage is null where the mean size is within the margin. Agreement between methods doesn't show that they're right.", "quantities": [{"quantity": "the relaxation volume with the Fermi level tied to the valence band's edge, in Å³", "methods_and_checks": ["Plane-wave PAW DFT, from supercells' stresses, with each method on its own lattice. Against measurements, and as a share of their mean size, HSE06 missed the volumes of 12 dopants in Si, Ge, GaAs and diamond by 20% on average, the pressure shifts of 16 levels in Si, Ge, GaAs and InP by 19%, and the traceless dipoles of 6 defects in Si and diamond by 26%, with every clear sign right. Most of those levels' shifts are largely the band's own. No other host was checked, and so no oxide or nitride."], "members": [{"member": "Be on a site of Ga", "HSE06": 0.6, "DD-r²SCAN": 0.2, "r²SCAN": 0.0}, {"member": "Ca on a site of Ga", "HSE06": 11.9, "DD-r²SCAN": 10.7, "r²SCAN": 10.9}, {"member": "Fe on a site of Ga", "HSE06": 0.2, "DD-r²SCAN": 0.5, "r²SCAN": 0.2}, {"member": "Hf on a site of Ga", "HSE06": 10.6, "DD-r²SCAN": 10.3, "r²SCAN": 10.1, "HSEsol": 10.0}, {"member": "Li on a site of Ga", "HSE06": 6.5, "DD-r²SCAN": 6.2, "r²SCAN": 6.4}, {"member": "Si on a site of Ga", "HSE06": -1.4, "DD-r²SCAN": -1.6, "r²SCAN": -1.7}, {"member": "Sn on a site of Ga", "HSE06": 8.5, "DD-r²SCAN": 8.1, "r²SCAN": 8.4, "HSEsol": 8.0}, {"member": "Ti on a site of Ga", "HSE06": 3.8, "DD-r²SCAN": 3.7, "r²SCAN": 3.8}, {"member": "Zn on a site of Ga", "HSE06": 7.4, "DD-r²SCAN": 6.9, "r²SCAN": 7.1}, {"member": "Zr on a site of Ga", "HSE06": 11.0, "DD-r²SCAN": 10.9, "r²SCAN": 10.9}], "agreement": {"margin": 0.7, "all methods": {"on_each_member's_sign": {"agree": 8, "disagree": 0, "too_close_to_tell": 2}, "on_each_pair's_order": {"agree": 40, "disagree": 0, "too_close_to_tell": 5}}, "DD-r²SCAN against HSE06": {"on_each_member's_sign": {"agree": 8, "disagree": 0, "too_close_to_tell": 2}, "on_each_pair's_order": {"agree": 40, "disagree": 0, "too_close_to_tell": 5}, "mean_difference": -0.32, "mean_absolute_difference_as_percent_of_the_mean_size": 6.1, "mean_absolute_difference_in_changes_between_members_as_percent_of_their_mean_size": 7.1}, "r²SCAN against HSE06": {"on_each_member's_sign": {"agree": 8, "disagree": 0, "too_close_to_tell": 2}, "on_each_pair's_order": {"agree": 41, "disagree": 0, "too_close_to_tell": 4}, "mean_difference": -0.3, "mean_absolute_difference_as_percent_of_the_mean_size": 4.8, "mean_absolute_difference_in_changes_between_members_as_percent_of_their_mean_size": 6.1}, "HSEsol against HSE06": {"on_each_member's_sign": {"agree": 2, "disagree": 0}, "on_each_pair's_order": {"agree": 1, "disagree": 0}, "mean_difference": -0.55, "mean_absolute_difference_as_percent_of_the_mean_size": 5.8, "mean_absolute_difference_in_changes_between_members_as_percent_of_their_mean_size": 4.8}}}]}